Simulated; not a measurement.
{"reaction": "BBr3 + SiH2 → BBr2SiH2Br", "what": "Insertion in the gas: SiH2 inserts into the B–Br bond.", "about": "One reaction of two uncharged molecules in the gas. The first is a precursor for atomic layer or chemical vapour deposition, a fragment of one or the product of its earlier exchanges, and the other a co-reactant, etchant, by-product or radical that it may meet. Such reactions run where doses overlap, and are only analogues of those on a surface. The reaction was listed by rule, so the same pair may react faster in another way, and its molecules may never have been made. Each is taken as a monomer, though some, such as BH3 and many of Al's, dimerise. Formulas show which atoms are joined, and no multiple bonds.", "method": {"program": "PySCF 2.15.1, in Gaussian basis sets with density fitting. Elements beyond Kr have scalar-relativistic core potentials, and lighter ones no relativity.", "search": "The learned potential OrbMol-v2 searched each molecule's shapes, conformers and spins. It sought the path from random guesses with the bonds half made, and by drawing the free molecules together, and followed each saddle down on both sides. Isomers of one complex are taken to interconvert freely.", "structures": "The lowest few forms of each molecule and the lowest path's saddles were relaxed in ωB97X-D3(BJ), in def2-TZVP with def2-SVP on C and H. So were that path's intermediates, and the reactants' complex and the deepest one where the potential binds them by over 34 kJ/mol, in one whole spin. That functional also gave the harmonic vibrations (by finite differences), the dipoles, the Mayer bond orders and the Hirshfeld charges, whose free atoms are spherical, spin-restricted Hartree–Fock ones.", "energies": "Single points on those structures in def2-TZVPD, with no counterpoise correction. ωB97M-V is the main method, and each molecule has the spin that is lowest in it. Open shells are unrestricted, and so is a singlet saddle, pair's complex or molecule with a partly filled d shell, where ωB97X-D3(BJ) finds that lower. Those states were tested for stability only in that functional, from which the others start. The d⁰ molecules of Cr, Ru and Os were tested too, unless a doubt says otherwise, but are taken as open shells only where all four functionals prefer that by 8 kJ/mol or more, since exact exchange favours it. Other singlet molecules are restricted and untested. r²SCAN has no exact exchange, and usually puts barriers too low. Spin–orbit coupling is left out, but for the levels of free O, OH and halogen atoms, which are from separate first-order PBE0 runs in our DFT code.", "CCSD(T)": "On restricted Hartree–Fock orbitals with a frozen core, in def2-TZVPP, plus MP2's change on going to def2-QZVPP. It isn't extrapolated to a complete basis. Transition metals' outer s and p shells, and the d shells of Ga to Br and In to I, are correlated in these valence bases with no counterpoise correction, which overbinds their saddles and complexes (by up to 26 kJ/mol, or 39%, in a few tests in MP2).", "thermal_terms": "Ideal gases at 1 bar, of rigid rotors with unscaled harmonic vibrations, each in one conformer. The entropy of modes under about 100 cm⁻¹ is damped by Grimme's formula. All the methods share these terms.", "rates": "Transition-state theory from the free reactants over each saddle, with Eckart's tunnelling. That is in series with their meeting, as hard spheres 5 Å across, and with the products' parting, by detailed balance with such a meeting (or for a single product, with its falling apart at kT/h). They're forward rates, in the limit of high pressure, with any complex in a steady state. An error of 10 kJ/mol changes one eightfold at 300 °C. The shared entropies' error can be tenfold too, and isn't in the spread."}, "known_errors": ["Against measurements on small molecules, ωB97M-V missed three of our five marks. Its reaction enthalpies are off by 7 kJ/mol on average (8%) in 27 cases with no transition metal, which passed, and by 20 (24%) in 14 with one, which missed. Its 16 rates of abstraction are off threefold on average, which passed. Its 12 other rates are off twentyfold, and their changes between like cases by 106%, which missed. The worst are its only two of transition metals: Ti(NMe2)4 with NH3 is ten million times too slow, for no known reason, and Fe(CO)4 with H2, which changes spin, 20,000 times too fast. Its 20 activation energies are off by 7 kJ/mol (42%), which missed. In that order CCSD(T), which lacks that Ti case, is off by 6%, 16%, elevenfold, eightfold and 21%. Four more cases have no calculated rate. Nearly all the rates are of silanes and germanes, and none is of Mo, W, Ru, Rh or Ir, nor of an exchange between centres, a silylation, an addition to an oxo or a transfer of O.", "In 47 random cases with a rate, most of them small, a separate search from other random starts gave one over ten times higher in 1 (2%), by 300,000 times, and over ten times lower in 2.", "DFT refines only the potential's lowest saddle for a stage, unless that fails. "], "molecules": {"BBr3": {"spin": "singlet", "reacting_bonds": ["B–Br 1.89 Å, order 1.38"], "charges_e": ["B +0.09"], "dipole_D": 0.0, "symmetry_number": 6}, "SiH2": {"spin": "singlet", "dipole_D": 0.27, "symmetry_number": 2}, "BBr2SiH2Br": {"spin": "singlet", "reacting_bonds": ["B–Si 2.01 Å, order 0.96", "Si–Br 2.21 Å, order 1.14"], "charges_e": ["B +0.02", "Si +0.23"], "dipole_D": 1.06, "symmetry_number": 1}}, "the_parted_bond_in_the_product": "B–Br 3.48 Å, order 0.00", "reaction_enthalpy_at_298_K_kJ_mol": {"ωB97M-V": -232.4, "PW6B95-D3(BJ)": -243.8, "PBE0-D3(BJ)": -255.4, "r²SCAN-D4": -259.4, "CCSD(T)": -236.0, "range": "27.0 kJ/mol, 11% of their mean size", "signs": "agree"}, "of_which_zero_point_kJ_mol": 16.6, "reaction_entropy_at_298_K_J_mol_K": -142.5, "ωB97M-V_reaction_free_energy_at_1_bar_kJ_mol": {"100 °C": -178.5, "200 °C": -163.3, "300 °C": -148.1, "400 °C": -133.0}, "paths": [{"whole_spin": "singlet", "tries": 64, "path": "The lowest found. A lower one may exist.", "stages": [{"no_barrier": "On the potential the free reactants can fall together into the product with no barrier. ωB97X-D3(BJ) single points at 26 places on that approach, from +0 to -277 kJ/mol over those molecules in their lowest spins, show none over 4 kJ/mol, though one between two of them wouldn't show, and that functional and basis tend to bind more than ωB97M-V does."}], "lowest_complexes_found": [{"what": "the reactants' complex", "enthalpy_over_the_free_reactants_at_298_K_kJ_mol": {"ωB97M-V": -93.4, "PW6B95-D3(BJ)": -105.0, "PBE0-D3(BJ)": -112.1, "r²SCAN-D4": -105.0, "range": "18.7 kJ/mol, 18% of their mean size", "signs": "agree"}, "entropy_at_298_K_J_mol_K": -145.0, "parting": ["B–Br 2.09 Å, order 0.82"], "forming": ["B–Si 2.50 Å, order 0.22", "Si–Br 2.41 Å, order 0.74"], "other_bonds_between_the_two": ["B–H 1.30 Å, order 0.53"], "charge_on_the_first_reactants_atoms_e": -0.08}]}], "rates": {"no_saddle": "The methods enter only by the reaction's free energy, so their agreement says nothing of the rate's error.", "°C": [100, 200, 300, 400], "log10_rate_constant_cm3_per_molecule_and_s": {"hard spheres": [-9.4, -9.3, -9.3, -9.2]}, "ωB97M-V_log10_chance_per_collision": [0.0, 0.0, 0.0, 0.0], "ωB97M-V_limited_at_300_°C_by": "the reactants' meeting, so this is only a ceiling, and the need to line up can make the real rate far lower"}, "doubts": ["A single product has to lose its energy in collisions, so at a reactor's low pressure the rate can be far lower, or the product may fall apart in another way."], "run_times": ["search over shapes, conformers and spins, with the learned potential OrbMol-v2, 3 runs (3 to 7 atoms): 13 to 17 s each on 4 vCPUs (AMD EPYC, Intel Xeon).", "ωB97X-D3(BJ) relaxations and vibrations, and single points in four functionals, in PySCF, 2 runs (4 to 7 atoms): 130 to 448 s each on 8 vCPUs (AMD EPYC).", "ωB97X-D3(BJ) relaxations and vibrations, and single points in four functionals, in PySCF (3 atoms): 13 s on 4 vCPUs (AMD EPYC).", "search for a reaction's path, with the learned potential OrbMol-v2 (7 atoms): 96 s on 16 vCPUs (AMD EPYC).", "ωB97X-D3(BJ) single points along a path, in PySCF (7 atoms): 195 s on 8 vCPUs (AMD EPYC).", "ωB97X-D3(BJ) relaxation of a complex, its vibrations, and single points in four functionals, in PySCF (7 atoms): 377 s on 8 vCPUs (AMD EPYC).", "CCSD(T) in a triple-zeta basis, and MP2 in that and a quadruple-zeta one, in PySCF (4 atoms): 186 s on 8 vCPUs (AMD EPYC).", "CCSD(T) in a triple-zeta basis, and MP2 in that and a quadruple-zeta one, in PySCF (3 atoms): 7 s on 4 vCPUs (AMD EPYC).", "CCSD(T) in a triple-zeta basis, and MP2 in that and a quadruple-zeta one, in PySCF (7 atoms): 575 s on 16 vCPUs (AMD EPYC)."]}